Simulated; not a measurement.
{"property": "nucleation of a metal on a surface: a small cluster, flat against heaped", "metal": "Ag", "atoms": 5, "substrate": "bare TiC(100)", "series": ["Ag clusters on bare TiC(100), by the number of atoms", "Clusters of 5 atoms on bare TiC(100), by the metal", "Clusters of 5 Ag atoms, by the substrate"], "slab": "The slab was cut from the bulk crystal, with 4 atomic layers. The lowest 2 are held at the bulk's places. Its cell has 104 atoms. ", "method": "Plane-wave PAW DFT, with a dipole correction, a 3×3 k-mesh and 0.15 eV of Gaussian smearing, from which the energies are extrapolated to none. r²SCAN+rVV10 (cutoff 450 eV) chose the structures. RPBE (420 eV) and PBEsol (420 eV) relaxed those again wherever they give a value, with no wider search. All are on r²SCAN+rVV10's lattice. In the DFT code each final energy had a search for lower electronic states with collinear spins, which doesn't try every magnetic order. There is no spin–orbit, zero-point or thermal term, and no vibrations were calculated. The free atom is in each method's lowest state, which needn't be the real atom's.", "search": "The learned potentials PET-MAD-S v1.6.0 and PET-OMat-S v1.0.0 (with D3) and a third one relaxed 470 random, grown and altered starts, and any that split or came within 4.3 Å of its periodic image was dropped. r²SCAN+rVV10 at 450 eV on a 2×2 k-mesh shifted off Γ began to relax 22 of their low structures, and went on with 5, of which 3 had the full settings. A potential also chose some of the relaxations' steps, but every structure here ends on DFT's own forces (at most 0.06 eV/Å, or 0.08 in the other relaxed methods).", "definitions": "A cluster is heaped if an atom sits on top of others, or stands over 1.2 Å above one and clearly further from the slab, so an upright one counts. Any other is called flat, and can be tilted, puckered or even three-dimensional. Either may be a saddle. One under which a bond of the slab has parted counts apart, as reacted. Reactions, alloying and defects weren't searched for. But for their difference, the energies are of the lower of flat and heaped, and a positive binding is a gain.", "known_errors": "This method missed our own marks against measurements. In r²SCAN+rVV10, dimers' binding on metals had a median error of 47% (0.09 eV; always guessing the measured median gives 34%), too strong in 6 of 14, with the right sign in 10 of 11 changes over 0.1 eV. Lone atoms' binding, nearly all on metals, had a median error of 26% (0.53 eV; always guessing the measured median gives 15%), too strong in 21 of 26, with the right sign in 48 of 62 changes over 0.1 eV. Whether the flat cluster of six is the lower gave the observed wetting in 50 of 59 pairs, and wrongly said 'wets' in 9 and 'does not wet' in 0, while guessing that metals alone are wetted gets 50. No nitride, silica or passivated face was among these. A search of twice the effort from another seed, on 25 random pairs of this sort, ended over 0.1 eV lower for 8 of 129 structures and as much higher for 1 (by at most 1.2 eV, or 11% of that one's binding against free atoms). It found 6 forms that the first hadn't, and missed 3. With a denser mesh (and a metal one layer thicker) or a wider sheet, the binding per atom of 12 clusters of four against free atoms moved by at most 0.09 eV (2%). Heaped less flat moved by at most 0.11 eV (10% of its mean size), but for one case whose new search missed the lowest heap, by 2.0 eV.", "energies_eV": {"heaped less flat, for the whole cluster (positive if flat is lower)": {"r²SCAN+rVV10": -0.14, "RPBE": -0.17, "PBEsol": -0.19}, "binding per atom, against lone adatoms": {"r²SCAN+rVV10": 0.59, "RPBE": 0.48, "PBEsol": 0.61}, "binding of the last atom, against a lone adatom": {"r²SCAN+rVV10": 0.8, "RPBE": 0.47, "PBEsol": 0.84}, "energy per atom over the bulk metal": {"r²SCAN+rVV10": 0.76, "RPBE": 0.51, "PBEsol": 0.67}, "binding per atom, against free atoms": {"r²SCAN+rVV10": 2.41, "RPBE": 1.5, "PBEsol": 2.42}, "binding against two clusters, of 3 and 2 atoms": {"r²SCAN+rVV10": 1.0, "RPBE": 0.54, "PBEsol": 1.08}}, "agreement_on_the_sign": {"heaped less flat, for the whole cluster (positive if flat is lower)": "all 3 methods agree", "binding per atom, against lone adatoms": "all 3 methods agree"}, "structures_in_r²SCAN+rVV10": {"surface_cell_ang": [[11.02, 0.0], [0.0, 11.02]], "flat": {"shape": "planar", "raised_atoms": 0, "distances_between_neighbours_ang": [2.72, 2.72, 2.72, 2.72, 2.78, 2.78], "each_atom's_nearest_in_the_slab_ang": ["C 2.34", "C 2.34", "C 2.31", "C 2.34", "C 2.34"], "heights_over_the_clean_slab's_highest_atom_but_H_ang": [2.23, 2.23, 2.26, 2.23, 2.23], "largest_move_of_a_slab_atom_but_H_ang": 0.05, "bader_charge_e": 0.05, "atoms'_Hirshfeld_moments_muB": [0.0, 0.0, 0.0, 0.0, 0.0], "moment_of_the_cell_muB": 0.0, "work_function_eV": 4.32, "binding_within_the_cluster_lifted_off_and_frozen_eV": 6.36, "binding_of_that_frozen_cluster_to_the_slab_eV": 5.57, "distance_to_its_periodic_image_ang": 6.2, "atoms_from_its_middle_ang": ["Ag 0.90 2.57 -0.01", "Ag 1.82 -2.02 -0.01", "Ag 0.00 0.00 0.02", "Ag -0.90 -2.57 0.00", "Ag -1.82 2.02 -0.01"], "nearest_slab_atoms_ang": ["C 0.00 0.00 -2.29", "C 2.57 -1.70 -2.20", "C 1.72 2.56 -2.20", "C -2.58 1.70 -2.20", "C -1.72 -2.55 -2.20", "Ti 0.42 -2.12 -2.34", "Ti -0.43 2.12 -2.34", "Ti 2.98 -3.83 -2.35", "Ti -2.98 3.83 -2.35", "Ti 1.28 4.68 -2.35", "Ti -1.28 -4.68 -2.35", "Ti -2.15 -0.43 -2.34", "Ti 2.15 0.43 -2.34", "C 0.85 -4.26 -2.25", "C -0.86 4.26 -2.25"]}, "heaped": {"shape": "three-dimensional", "raised_atoms": 1, "distances_between_neighbours_ang": [2.75, 2.75, 2.75, 2.75, 2.81, 2.81, 2.81, 2.81], "each_atom's_nearest_in_the_slab_ang": ["C 2.17", "C 2.17", "C 2.17", "Ti 4.20", "C 2.18"], "heights_over_the_clean_slab's_highest_atom_but_H_ang": [2.17, 2.17, 2.17, 4.07, 2.17], "largest_move_of_a_slab_atom_but_H_ang": 0.04, "bader_charge_e": 0.17, "atoms'_Hirshfeld_moments_muB": [0.1, 0.1, 0.1, 0.1, 0.1], "moment_of_the_cell_muB": 0.9, "work_function_eV": 3.79, "binding_within_the_cluster_lifted_off_and_frozen_eV": 6.25, "binding_of_that_frozen_cluster_to_the_slab_eV": 5.82, "distance_to_its_periodic_image_ang": 7.2, "atoms_from_its_middle_ang": ["Ag -0.39 1.95 -0.38", "Ag 0.39 -1.95 -0.38", "Ag 1.95 0.39 -0.38", "Ag 0.00 0.00 1.52", "Ag -1.95 -0.39 -0.38"], "nearest_slab_atoms_ang": ["C -0.43 2.15 -2.54", "C 0.43 -2.15 -2.54", "C 2.15 0.43 -2.54", "C -2.15 -0.43 -2.54", "Ti 0.00 0.00 -2.68", "Ti 1.72 2.58 -2.66", "Ti 2.58 -1.72 -2.66", "Ti -2.58 1.72 -2.66", "Ti -1.72 -2.58 -2.66", "Ti 4.26 0.85 -2.66", "Ti -0.85 4.26 -2.66", "Ti -4.26 -0.86 -2.66", "Ti 0.85 -4.26 -2.66"]}}, "lone_adatom": {"binding_against_the_free_atom_eV": {"r²SCAN+rVV10": 1.82, "RPBE": 1.02, "PBEsol": 1.82}, "in_r²SCAN+rVV10": {"each_atom's_nearest_in_the_slab_ang": ["C 2.09"], "heights_over_the_clean_slab's_highest_atom_but_H_ang": [2.11], "largest_move_of_a_slab_atom_but_H_ang": 0.03, "bader_charge_e": 0.19, "atoms'_Hirshfeld_moments_muB": [0.0], "moment_of_the_cell_muB": 0.0, "work_function_eV": 3.76}}, "free_atom's_unpaired_electrons": {"r²SCAN+rVV10": 1.0, "RPBE": 1.0, "PBEsol": 1.0}, "bulk_metal_cohesive_energy_eV": {"r²SCAN+rVV10": 3.17, "RPBE": 2.02, "PBEsol": 3.09}, "clean_slab_in_r²SCAN+rVV10": {"work_function_eV": 4.5}, "other_runs": "Those of the lone adatom, the clean slab and the other references are in this pair's record of two atoms, and each smaller cluster's in its own.", "run_times": ["relaxations with a learned potential, and not DFT, 5 runs (109 atoms): 1 to 18 s each on one shared H100.", "search for a cluster's structures on the learned potential PET-MAD-S v1.6.0 (109 atoms): 593 s on 8 vCPUs (AMD EPYC).", "search for a cluster's structures on the learned potential PET-OMat-S v1.0.0 (109 atoms): 444 s on 8 vCPUs (AMD EPYC).", "r²SCAN+rVV10 points of a first look at a cluster, in the DFT code, 8 runs (109 atoms): 81 to 102 s each on 8 vCPUs (AMD EPYC, AMD EPYC 9755).", "r²SCAN+rVV10 points of a first look at a cluster (first steps chosen on PET-MAD-S v1.6.0, corrected to them), in the DFT code, 8 runs (109 atoms): 87 to 250 s each on 8 vCPUs (AMD EPYC, AMD EPYC 9755, Intel Xeon).", "r²SCAN+rVV10 points of a first look at a cluster (first steps chosen on PET-OMat-S v1.0.0, corrected to them), in the DFT code, 6 runs (109 atoms): 87 to 311 s each on 8 vCPUs (AMD EPYC, AMD EPYC 9755, Intel Xeon).", "r²SCAN+rVV10 points that relax a cluster (first steps chosen on PET-MAD-S v1.6.0, corrected to them), in the DFT code (109 atoms): 94 s on 8 vCPUs (Intel Xeon).", "r²SCAN+rVV10 points that relax a cluster, with the search for lower states (first steps chosen on PET-OMat-S v1.0.0, corrected to them), in the DFT code (109 atoms): 391 s on 32 vCPUs (AMD EPYC).", "r²SCAN+rVV10 points that relax a cluster, with the search for lower states, in the DFT code (109 atoms): 586 s on 32 vCPUs (Intel Xeon).", "r²SCAN+rVV10 points that relax a cluster, with the search for lower states (first steps chosen on PET-MAD-S v1.6.0, corrected to them), in the DFT code (109 atoms): 990 s on 32 vCPUs (Intel Xeon).", "RPBE points that relax a cluster, with the search for lower states (first steps chosen on PET-OMat-S v1.0.0, corrected to them), in the DFT code (109 atoms): 265 s on 32 vCPUs (AMD EPYC).", "PBEsol points that relax a cluster, with the search for lower states (first steps chosen on PET-OMat-S v1.0.0, corrected to them), in the DFT code (109 atoms): 155 s on 32 vCPUs (AMD EPYC).", "r²SCAN+rVV10 single points of a cluster lifted off its slab, with the search for lower states, in the DFT code, 2 runs (5 atoms): 40 to 55 s each on 8 vCPUs (AMD EPYC).", "RPBE points that relax a cluster, with the search for lower states (first steps chosen on PET-MAD-S v1.6.0, corrected to them), in the DFT code (109 atoms): 498 s on 32 vCPUs (Intel Xeon).", "PBEsol points that relax a cluster, with the search for lower states (first steps chosen on PET-MAD-S v1.6.0, corrected to them), in the DFT code (109 atoms): 281 s on 32 vCPUs (Intel Xeon)."]}